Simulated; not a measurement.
{"series": "Single impacts of Ar at 50 eV on Si₀.₅Ge₀.₅(100), along the normal, aimed at a point 0.1 Å from the middle of the widest gap between the top atoms", "what_changes": "the surface's ending or coverage, and with it the atoms at the aim", "about": "These values are gathered from the members' own records, and the series may have further members that aren't given here. A pair of members is compared in the methods that have both. The methods disagree on it if two put it in opposite orders, each by more than any stated margin, and it's otherwise too close to tell if one is within that margin. Signs are counted likewise. A percentage is null where the mean size is within the margin. Agreement between methods doesn't show that they're right.", "quantities": [{"quantity": "the share of its energy that the projectile takes away, in %", "methods_and_checks": ["Each value is from one trajectory of a neutral atom into a slab at rest, by Born–Oppenheimer dynamics in VASP in the functional that is named. It hasn't been checked against measurements. The periodic cells are small, which can change what leaves and the damage. Such cells were tested against much larger ones with Ar, on a learned potential. Where either cell lost an atom off its top, both lost as many in about 70%. The counts of broken bonds differed by 28% of their mean. Bonds are judged by distance."], "members": [{"member": "Si₀.₅Ge₀.₅(100)-(2×1), with one Cl on each dimer atom", "note": "In r²SCAN: The Ar is reflected, and keeps 3.36 eV (6.7% of its energy). Nothing else leaves within 262 fs. The impact reaches the slab's back, so the slab wasn't relaxed. Its own record lists a doubt.", "r²SCAN": 6.7}, {"member": "bare Si₀.₅Ge₀.₅(100), with buckled dimers (p(2×2))", "note": "In r²SCAN: The Ar is reflected, and keeps 9.37 eV (18.7% of its energy). Nothing else leaves within 416 fs. Once relaxed, atoms of the slab that have moved by over 1 Å: 1 Si (it began 4.4 Å beneath the host's top). The furthest move is 4.53 Å. Bonds between its remaining atoms that are broken: 3 Si–Si and 1 Ge–Si. New ones: 6 Ge–Si and 3 Si–Si (2.42 to 2.85 Å). Its own record lists a doubt.", "r²SCAN": 18.7}]}, {"quantity": "the projectile's greatest depth beneath the top layer of Si and Ge atoms, in Å", "methods_and_checks": ["Each value is from one trajectory of a neutral atom into a slab at rest, by Born–Oppenheimer dynamics in VASP in the functional that is named. It hasn't been checked against measurements. That layer's height is the one above which the slab at rest has about one such atom per 30 Å²."], "members": [{"member": "Si₀.₅Ge₀.₅(100)-(2×1), with one Cl on each dimer atom", "note": "Its highest Si, which is bonded to 3 Ge and 1 Cl, lies 0.0 Å above that layer, and its highest atom of any kind 2.1 Å. Its own record lists a doubt.", "r²SCAN": 1.36}, {"member": "bare Si₀.₅Ge₀.₅(100), with buckled dimers (p(2×2))", "note": "Its highest Ge, which is bonded to 2 Ge and 1 Si, lies 0.9 Å above that layer, and its highest atom of any kind 0.9 Å. Its own record lists a doubt."}]}, {"quantity": "the greatest kinetic energy of any of the slab's atoms, in eV", "methods_and_checks": ["Each value is from one trajectory of a neutral atom into a slab at rest, by Born–Oppenheimer dynamics in VASP in the functional that is named. It hasn't been checked against measurements."], "members": [{"member": "Si₀.₅Ge₀.₅(100)-(2×1), with one Cl on each dimer atom", "note": "Its own record lists a doubt.", "r²SCAN": 34.16}, {"member": "bare Si₀.₅Ge₀.₅(100), with buckled dimers (p(2×2))", "note": "Its own record lists a doubt.", "r²SCAN": 23.66}]}, {"quantity": "the potential energy at the step with the greatest force on the projectile, in eV", "methods_and_checks": ["Single points in VASP on structures from one r²SCAN trajectory for each member, counted from the slab at rest and the projectile far away. All the methods share those structures, and what an impact leaves is partly chance, so their agreement doesn't make a jump between members a trend. No such energy has been checked against a measurement."], "members": [{"member": "Si₀.₅Ge₀.₅(100)-(2×1), with one Cl on each dimer atom", "note": "Its own record lists a doubt.", "r²SCAN": 34.23, "r²SCAN+rVV10": 34.01, "PBEsol": 32.83, "RPBE": 34.8, "HSE06": 34.41}, {"member": "bare Si₀.₅Ge₀.₅(100), with buckled dimers (p(2×2))", "note": "Its own record lists a doubt.", "r²SCAN": 28.94, "r²SCAN+rVV10": 28.72, "PBEsol": 27.5, "RPBE": 29.38}], "agreement": {"margin": 0.2, "all methods": {"on_each_member's_sign": {"agree": 2, "disagree": 0}, "on_each_pair's_order": {"agree": 1, "disagree": 0}}, "r²SCAN+rVV10 against r²SCAN": {"on_each_member's_sign": {"agree": 2, "disagree": 0}, "on_each_pair's_order": {"agree": 1, "disagree": 0}, "mean_difference": -0.22, "mean_absolute_difference_as_percent_of_the_mean_size": 0.7, "mean_absolute_difference_in_changes_between_members_as_percent_of_their_mean_size": 0.0}, "PBEsol against r²SCAN": {"on_each_member's_sign": {"agree": 2, "disagree": 0}, "on_each_pair's_order": {"agree": 1, "disagree": 0}, "mean_difference": -1.42, "mean_absolute_difference_as_percent_of_the_mean_size": 4.5, "mean_absolute_difference_in_changes_between_members_as_percent_of_their_mean_size": 0.8}, "RPBE against r²SCAN": {"on_each_member's_sign": {"agree": 2, "disagree": 0}, "on_each_pair's_order": {"agree": 1, "disagree": 0}, "mean_difference": 0.505, "mean_absolute_difference_as_percent_of_the_mean_size": 1.6, "mean_absolute_difference_in_changes_between_members_as_percent_of_their_mean_size": 2.5}}}]}